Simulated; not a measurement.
{"subject": "Diffusion of N along the coincidence interface of Rh(111) with N-terminated wurtzite AlN(000-1)", "series": ["Solutes and the host's own atoms diffusing along the coincidence interface of Rh(111) with N-terminated wurtzite AlN(000-1), in which the moving element changes", "Diffusion of N along interfaces of Rh (fcc), in which the liner or cap changes"], "method": "Plane-wave PAW r²SCAN, at a cutoff of 510 eV, with no spin–orbit coupling, zero-point energy, tunnelling or entropy. The periodic cell has 156 sites and one defect, 9.3 Å from its images. Its size is fixed, as are the atoms at its second interface, 15.3 Å away through the Rh and 10.3 Å on the other side. The perfect crystal's cell has 108 sites, and meshes that are about as dense. A learned potential proposed the defect's forms and the hops between them, some of several atoms at once, from 4.5 Å into the Rh, where heights are negative, to 1.0 Å beyond the interface. The guest wasn't tried on the sites of the AlN or inside that, where it may lie lower. An optimiser of ours then relaxed on r²SCAN's forces the forms that might be lowest, and the forms and saddles of the lowest routes, aiming at 0.03 eV/Å, on 6 k-points and with a Gaussian smearing of 0.25 eV. Those runs had no spin. Hops in which atoms pass from site to site in a ring round the cell were left out. Each relaxed hop was traced from end to end, in steps that move no atom by more than about 1 Å, so a short one may have no points but its ends and its top. No frequencies were calculated. Each energy is a single point on 30 k-points, with a search for lower electronic states, extrapolated from a smearing of 0.15 eV. There the program solves a few k-points and interpolates to the rest, and the search's trials take a coarser mesh. The other methods are such single points on r²SCAN's deciding structures, on 30 k-points, scaled to their own volume of Rh: PBEsol (480 eV, lengths × 0.9943) and RPBE (480 eV, lengths × 1.0142). Lengths, charges and moments are r²SCAN's. A route is a chain of hops that carries N on without end, at least partly along the named direction, and its migration barrier is its highest point over that defect's lowest form. Each activation energy counts from the lowest state in its own cell, so where the interface binds the mover it can have a higher one than the crystal and still carry more. An activation energy adds the cost of forming that defect from the lowest state of N in the same cell, with the host's atoms taken from or given to the perfect crystal. N was made to travel only as an interstitial.", "known_errors": "In random cases without a gap, a second search, twice as hard and on another potential, changed the easiest direction's value by 0.03 eV on average (2% of the mean value), and by over 0.1 eV in 4 of 32, and the other direction's by 0.02 eV on average (1% of the mean value), and by over 0.1 eV in 3 of 32. In tests, mostly of metals' grain boundaries, a new search in a cell of about twice the area changed the easiest direction's value by 0.15 eV on average (8% of the mean value), and by over 0.1 eV in 7 of 12, and the other direction's by 0.13 eV on average (6% of the mean value), and by over 0.1 eV in 3 of 11. One ordered boundary or interface at 0 K isn't a real one, which is more disordered and has many routes.", "lab_check": "This sort missed its lab check, of activation energies along wires' interfaces. Differences between liners or caps were off by 0.39 eV, or 128% of their measured size. Real liners and caps are often amorphous, and ours are crystals.", "clean_interface": {"method": "r²SCAN", "surface_cells_of_wire_and_partner": [4, 3], "angle_between_their_shortest_lattice_vectors_deg": 30.0, "wire_strain_percent": 0, "partner_principal_strains_percent": [-0.1, -0.1], "wire_thickness_A": 15.3, "partner_thickness_A": 10.3, "wire_atoms_in_a_full_layer": 12, "wire_atoms_added_at_the_interface": 0, "wires_outer_layers": [{"atoms": 12, "spacing_from_the_partners_first_layer_A": 2.05}], "pairs_across_the_interface": {"Rh-Al": {"shortest_A": 2.76, "within_3.16_A": {"pairs_per_nm2": 12.0, "mean_A": 2.76}}, "Rh-N": {"shortest_A": 2.16, "within_2.56_A": {"pairs_per_nm2": 12.0, "mean_A": 2.16}}}, "work_of_separation_J_m2": 3.17, "work_of_parting_one_layer_within_the_wire_J_m2": 4.23, "found_by": "learned potentials' searches over translations and the number of the wire's atoms, with the lowest forms relaxed in r²SCAN. The orientation and termination were chosen, and the interface was kept sharp."}, "in_the_perfect_crystal": [{"defect": "N on a site", "searched": {"PET-MAD": {"starts": 5, "forms": 2}, "r²SCAN": {"forms": 2}}, "forms": [{"form": "A", "N": {"neighbours_A": {"Rh": [1.96, 1.97, 1.97, 1.97, 1.97]}, "next_atom_beyond_those_A": 3.33, "Voronoi_volume_A3": 10.8, "from_the_nearest_Rh_site_A": 1.89, "Bader_charge_e": -0.85}, "over_the_lowest_form_eV": {"r²SCAN": 0.0}}], "lowest_form_over_the_lowest_state_of_N_here_eV": {"r²SCAN": 0.94, "PBEsol": 1.16, "RPBE": 0.86}}, {"defect": "N as an interstitial", "searched": {"PET-MAD": {"starts": 23, "forms": 2, "paths": 8}, "r²SCAN": {"forms": 2, "paths": 1}}, "forms": [{"form": "A", "N": {"neighbours_A": {"Rh": [2.0, 2.0, 2.0, 2.0, 2.0, 2.0]}, "next_atom_beyond_those_A": 3.35, "Voronoi_volume_A3": 8.0, "Bader_charge_e": -0.91}, "over_the_lowest_form_eV": {"r²SCAN": 0.0}}, {"form": "B", "N": {"neighbours_A": {"Rh": [1.86, 1.86, 1.86, 1.86]}, "next_atom_beyond_those_A": 3.18, "Voronoi_volume_A3": 9.7, "Bader_charge_e": -0.79}, "over_the_lowest_form_eV": {"r²SCAN": 0.11}}], "lowest_form_over_the_lowest_state_of_N_here_eV": {"r²SCAN": 0.0, "PBEsol": 0.0, "RPBE": 0.0}, "main_hops": [{"hop": 1, "between_forms": ["A", "B"], "atoms_that_move_A": [["N", 1.64]], "N_at_the_top": {"neighbours_A": {"Rh": [1.82, 1.82, 1.82]}, "next_atom_beyond_those_A": 2.45, "Voronoi_volume_A3": 9.1, "Bader_charge_e": -0.81}, "top_over_its_two_ends_eV": {"r²SCAN": [1.24, 1.13]}, "top_over_the_lowest_form_eV": {"r²SCAN": 1.24}}], "lowest_route_in_any_direction": {"hops_in_a_repeat": 2, "repeat_A": 2.69, "highest_hop": 1, "migration_barrier_eV": {"r²SCAN": 1.24, "PBEsol": 1.4, "RPBE": 1.13}}}], "at_the_interface": [{"defect": "N on a site", "searched": {"PET-MAD": {"starts": 20, "forms": 8}, "r²SCAN": {"forms": 2}}, "forms": [{"form": "A", "N": {"height_A": -1.37, "neighbours_A": {"Rh": [1.91, 1.94, 1.94, 1.99]}, "next_atom_beyond_those_A": 2.84, "Voronoi_volume_A3": 11.4, "from_the_nearest_Rh_site_A": 1.21, "Bader_charge_e": -0.77}, "over_the_lowest_form_eV": {"r²SCAN": 0.0}}], "lowest_form_over_the_lowest_state_of_N_here_eV": {"r²SCAN": 0.0, "PBEsol": 0.01, "RPBE": 0.0}}, {"defect": "N as an interstitial", "searched": {"PET-MAD": {"starts": 82, "forms": 16, "paths": 146}, "r²SCAN": {"forms": 6, "paths": 3, "further_tops_looked_at": 2}}, "forms": [{"form": "A", "N": {"height_A": -1.55, "neighbours_A": {"Rh": [1.86, 1.87, 1.87, 1.88]}, "next_atom_beyond_those_A": 2.89, "Voronoi_volume_A3": 9.6, "Bader_charge_e": -0.79}, "over_the_lowest_form_eV": {"r²SCAN": 0.0}}, {"form": "B", "N": {"height_A": -0.08, "neighbours_A": {"N": [1.38]}, "next_atom_beyond_those_A": 1.88, "Voronoi_volume_A3": 8.5, "Bader_charge_e": -0.6}, "over_the_lowest_form_eV": {"r²SCAN": 0.04}}, {"form": "C", "N": {"height_A": -2.38, "neighbours_A": {"Rh": [1.84, 1.89, 1.89, 1.89]}, "next_atom_beyond_those_A": 2.95, "Voronoi_volume_A3": 9.7, "Bader_charge_e": -0.77}, "over_the_lowest_form_eV": {"r²SCAN": 0.12}}, {"form": "D", "N": {"height_A": -2.03, "neighbours_A": {"Rh": [1.99, 1.99, 1.99, 2.03, 2.03, 2.03]}, "next_atom_beyond_those_A": 3.3, "Voronoi_volume_A3": 8.1, "Bader_charge_e": -0.9}, "over_the_lowest_form_eV": {"r²SCAN": 0.16}}, {"form": "E", "N": {"height_A": -2.0, "neighbours_A": {"Rh": [1.95, 1.98, 1.99, 2.0, 2.06, 2.07]}, "next_atom_beyond_those_A": 3.12, "Voronoi_volume_A3": 8.1, "Bader_charge_e": -0.9}, "over_the_lowest_form_eV": {"r²SCAN": 0.23}}], "lowest_form_over_the_lowest_state_of_N_here_eV": {"r²SCAN": 0.24, "PBEsol": 0.0, "RPBE": 0.2}, "main_hops": [{"hop": 1, "between_forms": ["E", "A"], "atoms_that_move_A": [["N", 1.39]], "N_at_the_top": {"height_A": -1.57, "neighbours_A": {"Rh": [1.83, 1.89, 1.9]}, "next_atom_beyond_those_A": 2.19, "Voronoi_volume_A3": 9.1, "Bader_charge_e": -0.85}, "top_over_its_two_ends_eV": {"r²SCAN": [0.45, 0.68]}, "top_over_the_lowest_form_eV": {"r²SCAN": 0.68}}, {"hop": 2, "between_forms": ["E", "C"], "atoms_that_move_A": [["N", 1.53]], "N_at_the_top": {"height_A": -2.07, "neighbours_A": {"Rh": [1.83, 1.87, 1.88]}, "next_atom_beyond_those_A": 2.23, "Voronoi_volume_A3": 9.4, "Bader_charge_e": -0.8}, "top_over_its_two_ends_eV": {"r²SCAN": [0.6, 0.71]}, "top_over_the_lowest_form_eV": {"r²SCAN": 0.83}}, {"hop": 3, "between_forms": ["A", "D"], "atoms_that_move_A": [["N", 1.73]], "N_at_the_top": {"height_A": -1.52, "neighbours_A": {"Rh": [1.82, 1.84, 1.91]}, "next_atom_beyond_those_A": 2.26, "Voronoi_volume_A3": 9.5, "Bader_charge_e": -0.81}, "top_over_its_two_ends_eV": {"r²SCAN": [0.95, 0.78]}, "top_over_the_lowest_form_eV": {"r²SCAN": 0.95}}], "lowest_route_along_[-101]": {"hops_in_a_repeat": 6, "repeat_A": {"[-101]": 5.37, "[1-21]": 0.0}, "highest_hop": 3, "migration_barrier_eV": {"r²SCAN": 0.95, "PBEsol": 1.15, "RPBE": 0.95}}, "lowest_route_along_[1-21]": {"hops_in_a_repeat": 6, "repeat_A": {"[-101]": 2.69, "[1-21]": 4.65}, "highest_hop": 3, "migration_barrier_eV": {"r²SCAN": 0.95, "PBEsol": 1.15, "RPBE": 0.95}}}], "result": {"in the perfect crystal": {"carried_in_r²SCAN_by": "N as an interstitial", "activation_energy_eV": {"r²SCAN": 1.24, "PBEsol": 1.4, "RPBE": 1.13}}, "along [-101]": {"carried_in_r²SCAN_by": "N as an interstitial", "activation_energy_eV": {"r²SCAN": 1.18, "PBEsol": 1.15, "RPBE": 1.15}}, "along [1-21]": {"carried_in_r²SCAN_by": "N as an interstitial", "activation_energy_eV": {"r²SCAN": 1.18, "PBEsol": 1.15, "RPBE": 1.15}}, "segregation_energy_eV_negative_if_bound": {"r²SCAN": -0.63, "PBEsol": -0.3, "RPBE": -0.6}, "easiest_top_over_the_lowest_state_in_the_perfect_crystal_eV": {"r²SCAN": 0.55, "PBEsol": 0.86, "RPBE": 0.54}, "easiest_direction_less_the_perfect_crystal_eV": {"r²SCAN": -0.06, "PBEsol": -0.24, "RPBE": 0.02}, "agreement": "In r²SCAN and PBEsol the activation energy is lower along the interface. In RPBE the difference is within 0.05 eV of zero. They span 0.26 eV, or 108% of the largest.", "with_the_segregation_energy_counted": {"about": "That difference plus the segregation energy is the change in the activation energy of the flux of N, while it's dilute and in equilibrium with the perfect crystal. A strongly bound one soon fills its sites, and then gains less.", "easiest_direction_less_the_perfect_crystal_eV": {"r²SCAN": -0.69, "PBEsol": -0.54, "RPBE": -0.59}, "agreement": "The methods agree on the sign. In r²SCAN, PBEsol and RPBE that flux has a lower activation energy along the interface. They span 0.15 eV, or 22% of the largest."}, "log10_rates": {"about": "The common logarithm of (kT/h) exp(−E/kT), per second, with that activation energy as E. The prefactor is assumed, and entropies and correlation are left out, so it may be off by a few powers of ten.", "at_100_C": {"easiest direction": {"r²SCAN": -3.0, "PBEsol": -2.6, "RPBE": -2.6, "spread": 0.4}, "perfect crystal": {"r²SCAN": -3.9, "PBEsol": -6.0, "RPBE": -2.4, "spread": 3.6}}, "at_400_C": {"easiest direction": {"r²SCAN": 4.3, "PBEsol": 4.5, "RPBE": 4.5, "spread": 0.2}, "perfect crystal": {"r²SCAN": 3.9, "PBEsol": 2.7, "RPBE": 4.7, "spread": 2.0}}}}, "structures": {"of": "N as an interstitial, at the interface, relaxed in r²SCAN", "cell_A": [[8.0621, 4.6546, 0.0], [-8.0621, 4.6546, 0.0], [0.0, 0.0, 25.6194]], "interface_at_z_A": 12.81, "symbols": "Rh Rh Rh Rh N N N Al Al Al Rh Rh Rh Rh N N N Al Al Al Rh Rh Rh Rh N N N Al Al Al Rh Rh Rh Rh Rh Rh Rh Rh Rh Rh Rh Rh Rh Rh Rh Rh Rh Rh Rh Rh Rh Rh Rh Rh N N N Al Al Al N N N Al Al Al N N N Al Al Al Rh Rh Rh Rh Rh Rh Rh Rh Rh Rh Rh Rh Rh Rh Rh Rh Rh Rh Rh Rh Rh Rh Rh Rh N N N Al Al Al N N N Al Al Al N N N Al Al Al Rh Rh Rh Rh Rh Rh Rh Rh Rh Rh Rh Rh Rh Rh Rh Rh Rh Rh Rh Rh Rh Rh Rh Rh N N N Al Al Al N N N Al Al Al N N N Al Al Al N", "lowest_form_A": [[0.9, 3.1, 24.29], [2.24, 0.77, 24.29], [4.92, 0.77, 24.29], [3.58, 3.1, 24.24], [1.8, 0.0, 21.26], [4.48, 1.54, 21.26], [1.78, 3.1, 21.26], [-0.02, 3.1, 21.89], [2.7, 4.63, 21.89], [2.7, 1.57, 21.89], [-1.79, 7.76, 24.29], [-0.45, 5.42, 24.29], [2.24, 5.43, 24.29], [0.9, 7.75, 24.24], [-0.89, 4.66, 21.26], [1.8, 6.2, 21.26], [-0.9, 7.75, 21.26], [-2.71, 7.75, 21.89], [0.01, 9.29, 21.89], [0.01, 6.22, 21.89], [3.59, 7.76, 24.29], [4.93, 5.42, 24.29], [7.61, 5.43, 24.29], [6.27, 7.75, 24.24], [4.48, 4.66, 21.26], [7.17, 6.2, 21.26], [4.47, 7.75, 21.26], [2.67, 7.75, 21.89], [5.39, 9.29, 21.89], [5.39, 6.22, 21.89], [2.24, 2.31, 0.84], [0.89, 4.66, 0.85], [-1.82, 4.65, 0.84], [-0.45, 2.35, 0.83], [3.57, 1.56, 3.02], [2.22, 3.88, 3.02], [-0.47, 3.89, 3.02], [0.88, 1.56, 3.01], [-0.47, 0.78, 5.2], [3.56, 3.11, 5.21], [0.88, 3.12, 5.19], [2.22, 0.78, 5.22], [-1.82, 4.66, 7.41], [-0.46, 2.35, 7.36], [2.21, 2.35, 7.39], [0.86, 4.67, 7.42], [-0.5, 3.93, 9.62], [0.88, 1.58, 9.62], [3.56, 1.58, 9.6], [2.18, 3.88, 9.59], [0.77, 3.13, 11.82], [2.29, 0.92, 11.83], [-0.25, 0.62, 11.94], [3.53, 3.16, 11.69], [0.05, 3.08, 13.87], [0.03, 0.0, 13.91], [2.71, 1.51, 13.86], [-0.85, 4.64, 14.4], [4.51, 1.52, 14.36], [1.83, 3.08, 14.38], [-0.88, 4.63, 16.3], [4.5, 1.52, 16.27], [1.82, 3.08, 16.29], [0.03, 3.09, 16.89], [2.7, 4.64, 16.89], [2.71, 1.53, 16.87], [0.01, 3.09, 18.78], [2.7, 4.64, 18.78], [2.7, 1.54, 18.77], [-0.88, 4.65, 19.37], [4.49, 1.54, 19.37], [1.8, 3.09, 19.37], [-0.44, 6.97, 0.84], [-1.8, 9.31, 0.85], [-4.51, 9.31, 0.84], [-3.14, 7.0, 0.84], [0.88, 6.21, 3.02], [-0.47, 8.53, 3.02], [-3.16, 8.54, 3.02], [-1.81, 6.21, 3.01], [-3.16, 5.44, 5.22], [0.87, 7.77, 5.21], [-1.82, 7.76, 5.2], [-0.48, 5.44, 5.22], [-4.5, 9.33, 7.4], [-3.17, 6.99, 7.4], [-0.49, 6.99, 7.4], [-1.82, 9.3, 7.37], [-3.18, 8.57, 9.59], [-1.83, 6.23, 9.61], [0.88, 6.21, 9.59], [-0.5, 8.52, 9.6], [-1.95, 7.78, 11.82], [-0.44, 5.56, 11.81], [-3.19, 5.46, 11.74], [0.87, 7.7, 11.69], [-2.63, 7.73, 13.86], [-2.64, 4.61, 13.79], [0.02, 6.18, 13.84], [-3.56, 9.26, 14.43], [1.82, 6.19, 14.38], [-0.86, 7.74, 14.4], [-3.57, 9.27, 16.32], [1.81, 6.19, 16.29], [-0.87, 7.74, 16.3], [-2.66, 7.73, 16.88], [0.02, 9.29, 16.89], [0.02, 6.19, 16.88], [-2.68, 7.74, 18.78], [0.01, 9.3, 18.78], [0.01, 6.19, 18.78], [-3.57, 9.3, 19.36], [1.8, 6.19, 19.37], [-0.89, 7.74, 19.36], [4.93, 6.97, 0.84], [3.57, 9.31, 0.85], [0.86, 9.31, 0.84], [2.24, 7.0, 0.84], [6.26, 6.21, 3.02], [4.91, 8.53, 3.02], [2.22, 8.55, 3.02], [3.56, 6.21, 3.02], [2.21, 5.44, 5.22], [6.24, 7.77, 5.2], [3.55, 7.77, 5.2], [4.9, 5.44, 5.21], [0.86, 9.33, 7.41], [2.2, 7.0, 7.4], [4.87, 7.01, 7.38], [3.55, 9.33, 7.43], [2.18, 8.58, 9.61], [3.53, 6.24, 9.61], [6.25, 6.23, 9.4], [4.87, 8.54, 9.61], [3.4, 7.8, 11.82], [4.84, 5.54, 11.95], [2.22, 5.36, 11.78], [6.18, 8.0, 12.0], [2.74, 7.74, 13.86], [2.71, 4.65, 13.82], [5.38, 6.15, 13.96], [1.83, 9.28, 14.41], [7.19, 6.2, 14.44], [4.5, 7.73, 14.42], [1.81, 9.28, 16.31], [7.18, 6.2, 16.33], [4.5, 7.75, 16.32], [2.7, 7.74, 16.89], [5.4, 9.29, 16.89], [5.39, 6.18, 16.89], [2.7, 7.74, 18.78], [5.39, 9.3, 18.78], [5.38, 6.19, 18.78], [1.8, 9.3, 19.36], [7.18, 6.19, 19.36], [4.49, 7.74, 19.36], [-1.66, 1.66, 11.26]], "top_of_the_easiest_route_A": [[0.9, 3.1, 24.29], [2.24, 0.77, 24.29], [4.92, 0.77, 24.29], [3.58, 3.1, 24.24], [1.8, 0.0, 21.26], [4.48, 1.54, 21.26], [1.78, 3.1, 21.26], [-0.02, 3.1, 21.89], [2.7, 4.63, 21.89], [2.7, 1.57, 21.89], [-1.79, 7.76, 24.29], [-0.45, 5.42, 24.29], [2.24, 5.43, 24.29], [0.9, 7.75, 24.24], [-0.89, 4.66, 21.26], [1.8, 6.2, 21.26], [-0.9, 7.75, 21.26], [-2.71, 7.75, 21.89], [0.01, 9.29, 21.89], [0.01, 6.22, 21.89], [3.59, 7.76, 24.29], [4.93, 5.42, 24.29], [7.61, 5.43, 24.29], [6.27, 7.75, 24.24], [4.48, 4.66, 21.26], [7.17, 6.2, 21.26], [4.47, 7.75, 21.26], [2.67, 7.75, 21.89], [5.39, 9.29, 21.89], [5.39, 6.22, 21.89], [2.25, 2.3, 0.83], [0.89, 4.64, 0.85], [-1.82, 4.64, 0.83], [-0.44, 2.34, 0.83], [3.58, 1.54, 3.02], [2.23, 3.86, 3.02], [-0.46, 3.87, 3.02], [0.89, 1.54, 3.0], [-0.45, 0.77, 5.2], [3.57, 3.09, 5.2], [0.89, 3.09, 5.2], [2.23, 0.76, 5.2], [-1.8, 4.63, 7.4], [-0.45, 2.31, 7.38], [2.23, 2.31, 7.38], [0.88, 4.63, 7.4], [-0.46, 3.88, 9.58], [0.9, 1.52, 9.62], [3.61, 1.52, 9.59], [2.2, 3.81, 9.57], [0.76, 3.08, 11.81], [2.41, 0.95, 11.85], [-0.04, 0.53, 12.01], [3.58, 3.14, 11.67], [0.02, 3.1, 13.84], [0.02, 0.02, 13.99], [2.7, 1.54, 13.88], [-0.88, 4.65, 14.37], [4.5, 1.57, 14.39], [1.8, 3.1, 14.38], [-0.89, 4.65, 16.28], [4.49, 1.56, 16.3], [1.8, 3.1, 16.3], [0.01, 3.11, 16.89], [2.68, 4.66, 16.89], [2.7, 1.56, 16.89], [0.0, 3.11, 18.78], [2.69, 4.65, 18.78], [2.69, 1.55, 18.78], [-0.89, 4.66, 19.37], [4.49, 1.55, 19.37], [1.79, 3.1, 19.37], [-0.44, 6.96, 0.84], [-1.8, 9.3, 0.85], [-4.5, 9.3, 0.84], [-3.13, 6.99, 0.84], [0.89, 6.2, 3.01], [-0.46, 8.52, 3.02], [-3.15, 8.53, 3.02], [-1.8, 6.19, 3.01], [-3.14, 5.42, 5.21], [0.89, 7.74, 5.2], [-1.8, 7.74, 5.2], [-0.46, 5.42, 5.21], [-4.49, 9.3, 7.39], [-3.15, 6.96, 7.38], [-0.47, 6.96, 7.38], [-1.8, 9.29, 7.38], [-3.19, 8.5, 9.51], [-1.81, 6.18, 9.59], [0.9, 6.14, 9.56], [-0.44, 8.44, 9.55], [-1.91, 7.84, 11.78], [-0.45, 5.5, 11.8], [-3.07, 5.33, 11.82], [0.92, 7.59, 11.67], [-2.65, 7.77, 13.85], [-2.69, 4.68, 13.85], [0.0, 6.2, 13.82], [-3.58, 9.28, 14.44], [1.8, 6.22, 14.38], [-0.88, 7.75, 14.4], [-3.59, 9.3, 16.33], [1.8, 6.21, 16.29], [-0.88, 7.75, 16.31], [-2.68, 7.75, 16.9], [0.01, 9.31, 16.88], [0.01, 6.2, 16.88], [-2.68, 7.76, 18.79], [0.0, 9.31, 18.78], [0.01, 6.2, 18.78], [-3.58, 9.31, 19.36], [1.8, 6.2, 19.37], [-0.89, 7.76, 19.36], [4.94, 6.96, 0.84], [3.58, 9.3, 0.85], [0.87, 9.3, 0.84], [2.24, 6.99, 0.83], [6.27, 6.2, 3.02], [4.92, 8.51, 3.02], [2.23, 8.53, 3.02], [3.58, 6.2, 3.01], [2.23, 5.42, 5.2], [6.26, 7.75, 5.21], [3.57, 7.75, 5.2], [4.91, 5.42, 5.21], [0.89, 9.3, 7.4], [2.22, 6.96, 7.38], [4.9, 6.97, 7.4], [3.57, 9.29, 7.42], [2.21, 8.53, 9.6], [3.55, 6.18, 9.61], [6.27, 6.14, 9.54], [4.88, 8.49, 9.59], [3.43, 7.82, 11.83], [4.7, 5.64, 12.05], [2.18, 5.29, 11.78], [6.24, 7.76, 11.69], [2.73, 7.76, 13.87], [2.68, 4.67, 13.84], [5.36, 6.19, 13.97], [1.83, 9.3, 14.44], [7.17, 6.23, 14.44], [4.5, 7.78, 14.42], [1.81, 9.31, 16.33], [7.17, 6.22, 16.33], [4.49, 7.77, 16.32], [2.7, 7.76, 16.9], [5.39, 9.32, 16.89], [5.38, 6.21, 16.89], [2.69, 7.75, 18.79], [5.38, 9.31, 18.78], [5.38, 6.21, 18.79], [1.8, 9.31, 19.36], [7.17, 6.2, 19.36], [4.48, 7.76, 19.36], [-1.72, 0.72, 11.29]]}, "run_times": ["search for forms and paths on the learned potential PET-MAD, 13 runs (108 to 157 atoms): 2 to 606 s each on 8 vCPUs (AMD EPYC, AMD EPYC 9755, Intel Xeon).", "search for forms and paths on the learned potential PET-MAD, 2 runs (108 to 157 atoms): 20 to 1,016 s each on 16 vCPUs (Intel Xeon, Intel Xeon 6975P-C).", "force constants on the learned potential PET-MAD, from which DFT's optimiser starts, 8 runs (108 to 157 atoms): 39 to 182 s each on 8 vCPUs (AMD EPYC, AMD EPYC 9755, Intel Xeon).", "r²SCAN relaxations of forms, paths and saddles in the DFT code, 8 runs (108 to 157 atoms): 13 to 63 s each on one H100.", "r²SCAN single point, with a search for lower electronic states, in the DFT code, 14 runs (108 to 157 atoms): 38 to 70 s each on one H100.", "PBEsol stresses of the perfect crystal, for its lattice, in the DFT code (1 atoms): 6 s on 16 vCPUs (AMD EPYC).", "PBEsol single point, with a search for lower electronic states, in the DFT code, 5 runs (108 to 157 atoms): 25 to 28 s each on one H100.", "RPBE stresses of the perfect crystal, for its lattice, in the DFT code (1 atoms): 5 s on 16 vCPUs (AMD EPYC).", "RPBE single point, with a search for lower electronic states, in the DFT code, 5 runs (108 to 157 atoms): 29 to 34 s each on one H100.", "r²SCAN single point, with a search for lower electronic states, in the DFT code (156 atoms): 51 s on one H200.", "PBEsol single point, with a search for lower electronic states, in the DFT code, 2 runs (108 to 156 atoms): 21 to 25 s each on one H200.", "RPBE single point, with a search for lower electronic states, in the DFT code, 2 runs (108 to 156 atoms): 22 to 27 s each on one H200.", "r²SCAN relaxations of forms, paths and saddles in the DFT code, 4 runs (108 to 109 atoms): 277 to 418 s each on 8 vCPUs (AMD EPYC, Intel Xeon).", "PBEsol single point, with a search for lower electronic states, in the DFT code, 2 runs (109 atoms): 154 to 305 s each on 16 vCPUs (AMD EPYC).", "RPBE single point, with a search for lower electronic states, in the DFT code, 2 runs (109 atoms): 165 to 391 s each on 16 vCPUs (AMD EPYC, Intel Xeon)."]}